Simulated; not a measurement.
{"material": "P6₃/mmc Ru(10-10) on Pca2₁ ZrO₂(100)", "family": "metals on semiconductors and insulators", "design": {"substrate": "ZrO2 Pca2_1", "film": "Ru", "fit": 1}, "method": "One abrupt interface between two stoichiometric slabs in vacuum, at 0 K, with the film strained to the substrate. Indices are on the axes of each space group's standard setting. Each crystal was relaxed beforehand in r²SCAN+rVV10 in VASP. The learned potential PET-MAD ranked its faces and endings, and with D3 chose the arrangement, and but for magnetic metals and some other magnets set the film's thinning and inner displacements and each slab's far face, which DFT holds as they are. r²SCAN+rVV10 in our DFT code (PAW, 480 eV, dipole correction) relaxed up to 6 Å on each side of the interface, and the same atoms of each slab alone, for up to three pairs of endings. The values are those of the pair with the highest work of separation less the cost of its two cuts, which is the potential's less what the bare slabs gain in DFT. Band edges are those of the unstrained bulk crystals in HSE06, plus any spin–orbit shift from r²SCAN in VASP, lined up by the atoms' potentials in each slab's middle, and followed to the interface along any field there.", "check_against_measurements": {"summary": "The barriers were compared with published measurements on 249 pairs, whatever face was measured and with a pair's two barriers related by its measured gap, and were 0.45 eV off for electrons and 0.53 for holes (root mean square), with the largest misses on wide gaps. Their differences between two substrates under one metal beat predicting none, though for electrons only narrowly without the gaps of over 5 eV, but those between two metals on one substrate didn't: they were 0.44 eV off against 0.38, though 70% of those measured at 0.2 eV or more had the right sign. The works were compared with those of 62 pairs, mostly from liquid drops on ceramics or glass and then raised by 28% (the median by which the solid metals' calculated surface energies exceed their liquids' measured surface tensions), and were 0.76 J/m² too high on average, most of all on nitrides, SiC and diamond, and their differences were worse than predicting none (1.04 against 0.54 J/m²). The dipole is unchecked. Where two metals' barriers were calculated to differ by 0.65 eV or more, the measured difference was typically a third of that, so a ranking of metals is the calculation's, and may not hold in real contacts. The 25 electron barriers that were calculated at 0.6 eV or less, with 1.5 eV or more for holes, were 0.5 eV too low on average. About a fifth of the library was added after this comparison: most of its magnets, ordered alloys and semimetals, every crystal of over 24 atoms, and those with Pr, Nd or a noble gas. Eleven electron barriers with those metals, seven of them Cr's, were then 0.77 eV off, or 0.43 without Cr on BN, which was 2.2 eV too low. Three more were stopped unfinished.", "properties": {"electron barrier": {"bar": "missed, with an error in a change of substrate of 0.63 eV, against a bar of 0.40 and 1.31 for predicting no change", "least_change_taken_as_resolved": "0.65 eV"}, "hole barrier": {"bar": "missed, with an error in a change of substrate of 0.80 eV, against a bar of 0.40 and 1.71 for predicting no change", "least_change_taken_as_resolved": "0.8 eV"}}, "failed": {"a barrier's change between two metals on one substrate": "an error of 0.44 eV, against a bar of 0.40 and 0.38 for predicting no change", "work of separation": "an error in a change of 1.04 J/m², against a bar of 0.45 and 0.54 for predicting no change"}}, "known_limit": "Against measurements of liquid metals on crystals with a gap, this method's works of separation did worse than predicting no change. They are those of ideal, clean faces, and can be many times the measured ones, above all on diamond, SiC and nitrides.", "warnings": ["Nothing tests how far the two crystals would react in time, or whether this interface could be grown. Other faces, endings or oxygen contents can give very different values."], "caution": "Some of these results are doubtful; see the notes after them.", "substrate": {"formula": "ZrO2", "space_group": "Pca2_1", "lattice_lengths_A": [5.272, 5.064, 5.085], "face": "(100)", "cells_in_the_ending": 1, "outer_planes_before_relaxing": "O, O at 0.5 Å, Zr at 1.1 Å, Zr at 1.4 Å (the cut goes through a plane of O₂, and leaves it partly filled, with O)", "on_the_relaxed_bare_face": "each element's outermost atom lies at a depth of 0.0 Å for O and 0.9 Å for Zr", "hse06_gap_eV": 5.5, "r2scan_rvv10_gap_without_spin_orbit_coupling_eV": 4.39, "spin_orbit_coupling_included": true, "bare_ionisation_energy_eV": 8.55, "bare_electron_affinity_eV": 3.05}, "film": {"formula": "Ru", "space_group": "P6_3/mmc", "lattice_lengths_A": [2.699, 2.699, 4.267], "face": "(10-10)", "cells_in_the_ending": 1, "outer_planes_before_relaxing": "Ru, Ru at 0.8 Å, Ru at 2.3 Å", "note": "The lattice lengths are the unstrained crystal's, and the bare levels the strained film's.", "bare_work_function_eV": 4.9}, "fit": "7 cells of Ru(10-10) on 3 of ZrO₂(100), with [1-21-3] along [010], in 77.3 Å² and 196 atoms; the film is strained by +0.3% and −4.5% in the plane and +1.5% along its normal", "values": {"electron_barrier_eV": 1.68, "hole_barrier_eV": 3.82, "work_of_separation_J_per_m2": 1.71, "shortest_distance_across_A": 1.99, "interface_dipole_eV": 0.18}, "standard_errors": {}, "definitions": {"electron_barrier_eV": "The substrate's conduction edge less the Fermi level.", "hole_barrier_eV": "The Fermi level less the substrate's valence edge.", "work_of_separation_J_per_m2": "The energy to part the interface into two relaxed slabs, with the film still strained.", "shortest_distance_across_A": "The shortest distance between an atom of the substrate and one of the film.", "interface_dipole_eV": "How far joining raises the film's levels against the substrate's, from where a common vacuum level puts them."}, "search": ["the learned potential PET-MAD, with D3's dispersion, relaxed 32 placings, and has a work of separation of 1.76 J/m² for this one", "ZrO₂ ends, before relaxing and in one cell of its face, in O, O at 0.5 Å, Zr at 1.1 Å, Zr at 1.4 Å (the cut goes through a plane of O₂, and leaves it partly filled, with O)", "Ru ends, before relaxing and in one cell of its face, in Ru, Ru at 0.8 Å, Ru at 2.3 Å"], "other_endings": [], "bonding": "shortest distance across 1.99 Å (Ru–O, the film's atom first); contacts within 1.17 times their covalent radii and 0.7 Å of both atoms' shortest: Ru–O 11.6 per nm² at 1.99–2.25 Å, Ru–Zr 3.9 per nm² at 2.76–3.13 Å", "structure": {"cell_A": [[5.064, 0.0, 0.0], [0.0, 15.256, 0.0], [0.0, 0.0, 43.2]], "symbols": "O O Zr Zr O O O O Zr Zr O O O O Zr Zr O O O O Zr Zr O O O O Zr Zr O O O O Zr Zr O O O O Zr Zr O O O O Zr Zr O O O O Zr Zr O O O O Zr Zr O O O O Zr Zr O O O O Zr Zr O O O O Zr Zr O O O O Zr Zr O O O O Zr Zr O O O O Zr Zr O O O O Zr Zr O O O O Zr Zr O O O O Zr Zr O O O O Zr Zr O O O O Zr Zr O O Ru Ru Ru Ru Ru Ru Ru Ru Ru Ru Ru Ru Ru Ru Ru Ru Ru Ru Ru Ru Ru Ru Ru Ru Ru Ru Ru Ru Ru Ru Ru Ru Ru Ru Ru Ru Ru Ru Ru Ru Ru Ru Ru Ru Ru Ru Ru Ru Ru Ru Ru Ru Ru Ru Ru Ru Ru Ru Ru Ru Ru Ru Ru Ru Ru Ru Ru Ru Ru Ru", "substrate_atoms": 126, "positions_from_the_learned_potential_A": [[0.03, 3.84, 6.83], [2.51, 1.14, 7.01], [1.22, 2.55, 7.78], [3.83, 15.21, 7.93], [2.74, 3.48, 8.63], [0.1, 1.27, 8.89], [0.11, 3.8, 9.42], [2.77, 0.86, 9.75], [3.85, 2.54, 10.37], [1.19, 15.24, 10.66], [2.21, 3.31, 11.25], [4.89, 1.26, 11.67], [4.88, 3.8, 11.99], [2.17, 0.71, 12.47], [1.18, 2.55, 13.0], [3.88, 0.01, 13.33], [2.89, 3.25, 13.86], [0.19, 1.27, 14.39], [0.19, 3.81, 14.57], [2.89, 0.71, 15.1], [3.88, 2.55, 15.64], [1.18, 0.01, 15.96], [2.17, 3.25, 16.5], [4.87, 1.27, 17.03], [4.87, 3.81, 17.21], [2.17, 0.71, 17.74], [1.18, 2.55, 18.27], [3.88, 0.01, 18.6], [2.89, 3.25, 19.13], [0.19, 1.25, 19.62], [0.2, 3.82, 19.88], [2.86, 0.78, 20.37], [3.88, 2.55, 20.87], [1.21, 15.24, 21.19], [2.3, 3.42, 21.82], [4.92, 1.24, 22.14], [4.94, 3.81, 22.54], [2.18, 0.77, 23.06], [1.2, 2.49, 23.5], [3.89, 0.0, 23.74], [2.76, 3.37, 24.38], [4.78, 1.62, 24.59], [0.03, 8.92, 6.83], [2.51, 6.23, 7.01], [1.22, 7.64, 7.78], [3.83, 5.04, 7.93], [2.74, 8.57, 8.63], [0.1, 6.35, 8.89], [0.11, 8.89, 9.42], [2.77, 5.95, 9.75], [3.85, 7.63, 10.37], [1.19, 5.06, 10.66], [2.21, 8.4, 11.25], [4.89, 6.35, 11.67], [4.88, 8.89, 11.99], [2.17, 5.79, 12.47], [1.18, 7.64, 13.0], [3.88, 5.09, 13.33], [2.89, 8.34, 13.86], [0.19, 6.36, 14.39], [0.19, 8.9, 14.57], [2.89, 5.79, 15.1], [3.88, 7.64, 15.64], [1.18, 5.09, 15.96], [2.17, 8.34, 16.5], [4.87, 6.36, 17.03], [4.87, 8.9, 17.21], [2.17, 5.79, 17.74], [1.18, 7.64, 18.27], [3.88, 5.09, 18.6], [2.89, 8.34, 19.13], [0.16, 6.37, 19.65], [0.17, 8.91, 19.94], [2.84, 5.86, 20.39], [3.81, 7.67, 20.92], [1.13, 5.14, 21.19], [2.15, 8.39, 21.86], [4.82, 6.37, 22.2], [4.81, 8.94, 22.7], [2.03, 5.9, 23.07], [1.04, 7.61, 23.65], [3.69, 5.03, 23.65], [2.33, 8.96, 24.47], [4.5, 6.6, 24.68], [0.03, 14.01, 6.83], [2.51, 11.32, 7.01], [1.22, 12.73, 7.78], [3.83, 10.12, 7.93], [2.74, 13.66, 8.63], [0.1, 11.44, 8.89], [0.11, 13.97, 9.42], [2.77, 11.03, 9.75], [3.85, 12.71, 10.37], [1.19, 10.15, 10.66], [2.21, 13.48, 11.25], [4.89, 11.43, 11.67], [4.88, 13.97, 11.99], [2.17, 10.88, 12.47], [1.18, 12.72, 13.0], [3.88, 10.18, 13.33], [2.89, 13.42, 13.86], [0.19, 11.44, 14.39], [0.19, 13.98, 14.57], [2.89, 10.88, 15.1], [3.88, 12.72, 15.64], [1.18, 10.18, 15.96], [2.17, 13.42, 16.5], [4.87, 11.44, 17.03], [4.87, 13.98, 17.21], [2.17, 10.88, 17.74], [1.18, 12.72, 18.27], [3.88, 10.18, 18.6], [2.89, 13.42, 19.13], [0.2, 11.42, 19.68], [0.19, 13.95, 19.93], [2.88, 10.89, 20.39], [3.9, 12.65, 20.95], [1.19, 10.18, 21.27], [2.42, 13.62, 21.93], [5.03, 11.5, 22.32], [0.04, 14.01, 22.67], [2.4, 11.14, 22.93], [1.36, 12.71, 23.68], [3.86, 10.27, 24.0], [3.14, 13.43, 24.59], [0.35, 11.35, 24.91], [3.2, 1.22, 36.37], [0.67, 1.22, 35.66], [2.48, 0.13, 34.13], [5.01, 0.13, 33.33], [3.2, 1.22, 31.76], [0.67, 1.22, 30.97], [2.46, 0.13, 29.38], [4.98, 0.12, 28.57], [3.16, 1.22, 27.08], [0.65, 1.2, 26.3], [4.64, 3.4, 36.37], [2.12, 3.4, 35.66], [3.92, 2.31, 34.13], [1.39, 2.31, 33.33], [4.65, 3.4, 31.76], [2.11, 3.39, 30.98], [3.92, 2.3, 29.39], [1.38, 2.31, 28.59], [4.66, 3.41, 27.1], [2.12, 3.44, 26.29], [1.03, 5.58, 36.37], [3.56, 5.58, 35.66], [0.31, 4.49, 34.13], [2.84, 4.49, 33.33], [1.03, 5.58, 31.76], [3.56, 5.58, 30.96], [0.31, 4.48, 29.4], [2.84, 4.49, 28.6], [1.06, 5.58, 27.11], [3.6, 5.61, 26.38], [3.92, 9.94, 36.37], [1.39, 9.94, 35.66], [3.2, 8.85, 34.13], [0.67, 8.85, 33.33], [3.92, 9.94, 31.76], [1.39, 9.94, 30.99], [3.19, 8.86, 29.41], [0.67, 8.86, 28.59], [3.93, 9.92, 27.1], [1.46, 9.89, 26.14], [2.47, 7.76, 36.37], [5.01, 7.76, 35.66], [1.75, 6.67, 34.13], [4.28, 6.67, 33.33], [2.48, 7.76, 31.76], [5.01, 7.76, 30.95], [1.77, 6.68, 29.4], [4.3, 6.68, 28.67], [2.44, 7.75, 27.11], [4.97, 7.77, 26.31], [0.3, 12.12, 36.37], [2.84, 12.12, 35.66], [4.65, 11.03, 34.13], [2.11, 11.03, 33.33], [0.3, 12.12, 31.76], [2.83, 12.12, 30.93], [4.65, 11.03, 29.38], [2.11, 11.02, 28.55], [0.33, 12.06, 26.98], [2.85, 12.13, 26.31], [1.75, 14.3, 36.37], [4.29, 14.3, 35.66], [1.03, 13.2, 34.13], [3.56, 13.21, 33.33], [1.75, 14.3, 31.76], [4.29, 14.29, 30.94], [1.01, 13.19, 29.35], [3.55, 13.19, 28.62], [1.71, 14.31, 27.08], [4.26, 14.28, 26.27]], "relaxed_positions_A": [[0.03, 3.84, 6.83], [2.51, 1.14, 7.01], [1.22, 2.55, 7.78], [3.83, 15.21, 7.93], [2.74, 3.48, 8.63], [0.1, 1.27, 8.89], [0.11, 3.8, 9.42], [2.77, 0.86, 9.75], [3.85, 2.54, 10.37], [1.19, 15.24, 10.66], [2.21, 3.31, 11.25], [4.89, 1.26, 11.67], [4.88, 3.8, 11.99], [2.17, 0.71, 12.47], [1.18, 2.55, 13.0], [3.88, 0.01, 13.33], [2.89, 3.25, 13.86], [0.19, 1.27, 14.39], [0.19, 3.81, 14.57], [2.89, 0.71, 15.1], [3.88, 2.55, 15.64], [1.18, 0.01, 15.96], [2.17, 3.25, 16.5], [4.87, 1.27, 17.03], [4.87, 3.81, 17.21], [2.17, 0.71, 17.74], [1.18, 2.55, 18.27], [3.88, 0.01, 18.6], [2.89, 3.25, 19.13], [0.2, 1.25, 19.59], [0.2, 3.82, 19.86], [2.87, 0.78, 20.35], [3.9, 2.55, 20.89], [1.23, 15.23, 21.21], [2.32, 3.42, 21.81], [4.92, 1.22, 22.12], [4.96, 3.79, 22.54], [2.18, 0.76, 23.04], [1.2, 2.46, 23.53], [3.89, -0.04, 23.74], [2.78, 3.34, 24.38], [4.81, 1.54, 24.59], [0.03, 8.92, 6.83], [2.51, 6.23, 7.01], [1.22, 7.64, 7.78], [3.83, 5.04, 7.93], [2.74, 8.57, 8.63], [0.1, 6.35, 8.89], [0.11, 8.89, 9.42], [2.77, 5.95, 9.75], [3.85, 7.63, 10.37], [1.19, 5.06, 10.66], [2.21, 8.4, 11.25], [4.89, 6.35, 11.67], [4.88, 8.89, 11.99], [2.17, 5.79, 12.47], [1.18, 7.64, 13.0], [3.88, 5.09, 13.33], [2.89, 8.34, 13.86], [0.19, 6.36, 14.39], [0.19, 8.9, 14.57], [2.89, 5.79, 15.1], [3.88, 7.64, 15.64], [1.18, 5.09, 15.96], [2.17, 8.34, 16.5], [4.87, 6.36, 17.03], [4.87, 8.9, 17.21], [2.17, 5.79, 17.74], [1.18, 7.64, 18.27], [3.88, 5.09, 18.6], [2.89, 8.34, 19.13], [0.17, 6.36, 19.62], [0.18, 8.91, 19.91], [2.85, 5.85, 20.37], [3.84, 7.66, 20.93], [1.16, 5.12, 21.21], [2.16, 8.35, 21.84], [4.82, 6.34, 22.17], [4.82, 8.92, 22.68], [2.03, 5.87, 23.07], [1.04, 7.59, 23.66], [3.7, 5.0, 23.66], [2.33, 8.92, 24.46], [4.52, 6.57, 24.69], [0.03, 14.01, 6.83], [2.51, 11.32, 7.01], [1.22, 12.73, 7.78], [3.83, 10.12, 7.93], [2.74, 13.66, 8.63], [0.1, 11.44, 8.89], [0.11, 13.97, 9.42], [2.77, 11.03, 9.75], [3.85, 12.71, 10.37], [1.19, 10.15, 10.66], [2.21, 13.48, 11.25], [4.89, 11.43, 11.67], [4.88, 13.97, 11.99], [2.17, 10.88, 12.47], [1.18, 12.72, 13.0], [3.88, 10.18, 13.33], [2.89, 13.42, 13.86], [0.19, 11.44, 14.39], [0.19, 13.98, 14.57], [2.89, 10.88, 15.1], [3.88, 12.72, 15.64], [1.18, 10.18, 15.96], [2.17, 13.42, 16.5], [4.87, 11.44, 17.03], [4.87, 13.98, 17.21], [2.17, 10.88, 17.74], [1.18, 12.72, 18.27], [3.88, 10.18, 18.6], [2.89, 13.42, 19.13], [0.21, 11.42, 19.64], [0.19, 13.95, 19.91], [2.89, 10.89, 20.37], [3.93, 12.64, 20.97], [1.22, 10.15, 21.28], [2.43, 13.61, 21.9], [5.04, 11.46, 22.29], [0.03, 13.97, 22.64], [2.42, 11.11, 22.92], [1.37, 12.68, 23.67], [3.86, 10.23, 24.02], [3.08, 13.43, 24.58], [0.34, 11.36, 24.89], [3.2, 1.2, 36.41], [0.67, 1.2, 35.69], [2.48, 0.11, 34.17], [5.01, 0.11, 33.36], [3.2, 1.2, 31.79], [0.67, 1.2, 30.99], [2.47, 0.1, 29.39], [4.98, 0.1, 28.6], [3.17, 1.22, 27.09], [0.68, 1.17, 26.3], [4.65, 3.38, 36.41], [2.12, 3.38, 35.69], [3.92, 2.29, 34.17], [1.39, 2.29, 33.36], [4.65, 3.38, 31.79], [2.11, 3.38, 31.01], [3.92, 2.29, 29.43], [1.39, 2.28, 28.61], [4.66, 3.38, 27.1], [2.1, 3.43, 26.27], [1.03, 5.56, 36.41], [3.56, 5.56, 35.69], [0.31, 4.47, 34.17], [2.84, 4.47, 33.36], [1.03, 5.56, 31.79], [3.57, 5.56, 30.99], [0.32, 4.46, 29.41], [2.86, 4.47, 28.63], [1.08, 5.56, 27.13], [3.61, 5.58, 26.38], [3.92, 9.92, 36.41], [1.39, 9.92, 35.69], [3.2, 8.83, 34.17], [0.67, 8.83, 33.36], [3.92, 9.92, 31.79], [1.39, 9.92, 31.01], [3.19, 8.84, 29.43], [0.67, 8.84, 28.61], [3.93, 9.91, 27.13], [1.44, 9.87, 26.15], [2.48, 7.74, 36.41], [5.01, 7.74, 35.69], [1.75, 6.65, 34.17], [4.28, 6.65, 33.36], [2.48, 7.74, 31.79], [5.02, 7.74, 30.98], [1.76, 6.65, 29.42], [4.3, 6.66, 28.68], [2.44, 7.73, 27.1], [4.96, 7.76, 26.34], [0.31, 12.1, 36.41], [2.84, 12.1, 35.69], [4.65, 11.01, 34.17], [2.11, 11.01, 33.36], [0.31, 12.1, 31.79], [2.83, 12.1, 30.96], [4.65, 11.0, 29.42], [2.11, 11.01, 28.58], [0.35, 12.04, 26.97], [2.88, 12.09, 26.31], [1.75, 14.28, 36.41], [4.29, 14.28, 35.69], [1.03, 13.19, 34.17], [3.56, 13.19, 33.36], [1.75, 14.28, 31.79], [4.28, 14.27, 30.97], [1.03, 13.18, 29.39], [3.56, 13.17, 28.64], [1.7, 14.27, 27.11], [4.25, 14.27, 26.3]], "largest_force_eV_per_A": 0.062}, "notes_on_the_results": {"warnings": ["ZrO₂'s bare levels, and so the dipole, are those of its partly filled plane, and may be far from a real surface's. So may the line-up, where the crystals hardly bond."]}, "run_times": ["structure search with the learned potential PET-MAD and D3 (196 atoms): 460 s on 16 vCPUs (AMD EPYC).", "r²SCAN+rVV10 potentials and edges of a bulk crystal in our DFT code (12 atoms): 8 s on 16 vCPUs (Intel Xeon).", "HSE06 band edges of a bulk crystal in our DFT code (12 atoms): 8 s on 16 vCPUs (AMD EPYC).", "r²SCAN+rVV10 relaxation of a slab in our DFT code, 3 runs (70 to 196 atoms): 121 to 1,730 s each on 16 vCPUs (AMD EPYC).", "r²SCAN+rVV10 single point of a slab in our DFT code, 3 runs (70 to 196 atoms): 108 to 467 s each on 16 vCPUs (AMD EPYC, Intel Xeon)."]}